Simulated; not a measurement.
{"series": "Adsorption of MoO2Cl2 on monoclinic ZrO₂(-111)", "what_changes": "how the surface is ended", "about": "These values are gathered from the members' own records, and the series may have further members that aren't given here. A pair of members is compared in the methods that have both. The methods disagree on it if two put it in opposite orders, each by more than any stated margin, and it's otherwise too close to tell if one is within that margin. Signs are counted likewise. A percentage is null where the mean size is within the margin. Agreement between methods doesn't show that they're right.", "quantities": [{"quantity": "adsorption energy, in eV", "methods_and_checks": ["Plane-wave PAW DFT, with one adsorbate in a periodic slab's cell. A learned potential proposed the poses, r²SCAN+rVV10 relaxed the best, and the other functionals took its lowest structure, which they relaxed again on metals and left as it was elsewhere, so another form may be lower in them. Each value is for the lowest structure found in which the adsorbate stays whole, counted from the clean slab and the free adsorbate, and is negative for binding. A member that reacted in every start, or in effect in its lowest structure, is missing. Reactions weren't searched for and no barrier was calculated, so a member with no remark on a lower product may be only metastable too. Members can also differ in their cell, as each one's coverage shows, and unlike surfaces in their slab's thickness and in how fully they're ended."], "members": [{"member": "bare monoclinic ZrO₂(-111)", "note": "0.8 per nm²; Mo bonded to the surface's O at 1.86 Å; the search also met a lower product of a reaction, at -3.21 eV in r²SCAN+rVV10; its class is unchecked against measurements", "r²SCAN+rVV10": -2.96, "rev-vdW-DF2": -2.47, "RPBE-D3": -2.1, "HSE06-D3": -3.12, "ωB97M-V": -3.05}, {"member": "fluorinated monoclinic ZrO₂(-111), with 18.0 F per nm²", "note": "0.8 per nm²; O bonded to the surface's Zr at 2.22 Å, with 1 Zr–F bond of the slab opened; counted from a metastable form of the clean slab; its class is unchecked against measurements", "r²SCAN+rVV10": -1.05, "rev-vdW-DF2": -0.78, "RPBE-D3": -0.69, "HSE06-D3": -1.2, "ωB97M-V": -1.01}, {"member": "hydroxylated monoclinic ZrO₂(-111), with 4.5 bridging OH per nm²", "note": "0.8 per nm²; Mo bonded to the surface's O at 2.00 Å, hydrogen-bonded, with 1 Zr–O bond of the slab opened; its class is unchecked against measurements", "r²SCAN+rVV10": -2.67, "rev-vdW-DF2": -2.21, "RPBE-D3": -1.93, "HSE06-D3": -2.87, "ωB97M-V": -2.68}, {"member": "hydroxylated monoclinic ZrO₂(-111), with 2.3 terminal OH, 2.3 bridging OH and 2.3 H₂O per nm²", "note": "0.8 per nm²; Mo bonded to the surface's O at 2.00 Å, hydrogen-bonded, with 1 O–H bond of the slab opened; its class is unchecked against measurements", "r²SCAN+rVV10": -2.32, "rev-vdW-DF2": -1.83, "RPBE-D3": -1.54, "HSE06-D3": -2.3, "ωB97M-V": -2.31}], "agreement": {"margin": 0.05, "all methods": {"on_each_member's_sign": {"agree": 4, "disagree": 0}, "on_each_pair's_order": {"agree": 6, "disagree": 0}}, "rev-vdW-DF2 against r²SCAN+rVV10": {"on_each_member's_sign": {"agree": 4, "disagree": 0}, "on_each_pair's_order": {"agree": 6, "disagree": 0}, "mean_difference": 0.427, "mean_absolute_difference_as_percent_of_the_mean_size": 19.0, "mean_absolute_difference_in_changes_between_members_as_percent_of_their_mean_size": 11.3}, "RPBE-D3 against r²SCAN+rVV10": {"on_each_member's_sign": {"agree": 4, "disagree": 0}, "on_each_pair's_order": {"agree": 6, "disagree": 0}, "mean_difference": 0.685, "mean_absolute_difference_as_percent_of_the_mean_size": 30.4, "mean_absolute_difference_in_changes_between_members_as_percent_of_their_mean_size": 25.3}, "HSE06-D3 against r²SCAN+rVV10": {"on_each_member's_sign": {"agree": 4, "disagree": 0}, "on_each_pair's_order": {"agree": 6, "disagree": 0}, "mean_difference": -0.123, "mean_absolute_difference_as_percent_of_the_mean_size": 5.9, "mean_absolute_difference_in_changes_between_members_as_percent_of_their_mean_size": 11.0}, "ωB97M-V against r²SCAN+rVV10": {"on_each_member's_sign": {"agree": 4, "disagree": 0}, "on_each_pair's_order": {"agree": 6, "disagree": 0}, "mean_difference": -0.0125, "mean_absolute_difference_as_percent_of_the_mean_size": 1.7, "mean_absolute_difference_in_changes_between_members_as_percent_of_their_mean_size": 6.7}}}]}